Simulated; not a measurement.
{"title": "Ordered monolayers of R–SH (R = biphenyl-4-yl) on bare Ta(110)", "method": "Plane-wave PAW DFT in VASP 6.6.1, at 0 K with no vibrations. rev-vdW-DF2 relaxed the structures, and r²SCAN+rVV10, optB88-vdW and BEEF-vdW are single points on those. The three vdW-DFs use VASP's recommended PAW datasets at 500 eV, and r²SCAN+rVV10 harder ones at 600 eV. The single points have real-space projectors, a dipole correction and on a metal a finer mesh of k-points than the relaxations. Smearing is Gaussian, of 0.15 eV on a metal and otherwise 0.03, and energies are extrapolated to none. At each density, rigid molecules with extended chains were packed from random starts, the learned potential PET-MAD-S with D3 relaxed and varied the best of those, and DFT relaxed the lowest few. The free molecule is the lowest of up to four conformers, with its chain extended.", "known_errors": "This kind of calculation missed our marks against measured monolayers, each of which was compared at its measured density, or else at the one with the lowest energy per molecule. For 33 layers the change of work function was off by 0.5 to 0.6 eV (69 to 87%, by the functional), mostly too negative, which is about as poor as guessing one value. Only 8 of those were measured from a clean face, and there rev-vdW-DF2 was off by 0.4 eV (56%). The tilts of 22 were off by 23° (109%), mostly too large. The thicknesses of 13 were off by 18%, and the densities of 18 by 19%, both mostly too small. The energies are unchecked. A second, harder search of 55 random layers found a packing over 0.1 eV lower for 3 of them, by up to 0.3 eV (16%). It moved their changes of work function, which depend strongly on the packing, by about 0.14 eV (12%) on average, and by up to 1.6 eV. Finer k-points moved 16 layers' energies by at most 0.02 eV (0.3% on average). The layer is a perfect crystal with at most three molecules in its cell, on a flat face. So small a cell can space the heads unevenly, which overstates a layer's crowding. A real layer has disordered chains, domains and pinholes, and may rebuild the face, as thiolates do on Cu, Ag and Au by binding adatoms. The search started from the stated form of the head, with acidic protons free to move, so another form may be lower. No barrier to forming the layer, or to its falling apart, was calculated. The energies leave out the entropy that a gas loses on binding, and any solvent, so they don't by themselves say which density forms. ", "face": {"name": "bare Ta(110)", "made": "The slab was cut from the bulk crystal, with 4 atomic layers. The lowest 2 are held at the bulk's places. It keeps the lattice constants of r²SCAN+rVV10, and was relaxed again in each layer's own cell."}, "molecule": {"formula": "C₁₂H₁₀S", "smiles": "Sc1ccc(cc1)c1ccccc1", "R": "biphenyl-4-yl"}, "equation": "R–SH → RS* + ½ H₂", "notation": "* marks what is on the face, and a negative energy is downhill from the clean face and the gas. A tilt is from the face's normal, and the thickness runs from the clean face's highest atom to each molecule's highest, both other than H, and is averaged over the cell's molecules. The change of work function is that of the vacuum level over the face, against that under the slab.", "layers": [{"molecules_per_nm²": 5.21, "area_per_molecule_Å²": 19.2, "molecules_in_the_cell": 2, "k_points": "6×8", "energy_of_the_equation_per_molecule_eV": {"rev-vdW-DF2": -3.11, "r²SCAN+rVV10": -3.46, "optB88-vdW": -3.3, "BEEF-vdW": -2.35}, "energy_per_area_in_rev-vdW-DF2_eV_per_nm²": -16.2, "change_of_work_function_eV": {"rev-vdW-DF2": -2.11, "r²SCAN+rVV10": -2.3, "optB88-vdW": -2.07, "BEEF-vdW": -2.04}, "work_function_of_the_clean_slab_eV": {"rev-vdW-DF2": 5.02, "r²SCAN+rVV10": 5.02, "optB88-vdW": 4.99, "BEEF-vdW": 5.01}, "tilt_of_each_tail_degrees": [15, 9], "thickness_Å": 10.4, "each_molecule's_bonds_to_the_face_Å": ["S–Ta 2.42, S–Ta 2.45, S–Ta 2.65, S–Ta 2.76", "S–Ta 2.47, S–Ta 2.50, S–Ta 2.50"], "packings_relaxed_with_the_potential": 80, "DFT's_other_packings_above_it_eV_per_molecule": [0.0, 0.0]}, {"molecules_per_nm²": 4.35, "area_per_molecule_Å²": 23.0, "molecules_in_the_cell": 2, "k_points": "5×7", "energy_of_the_equation_per_molecule_eV": {"rev-vdW-DF2": -3.38, "r²SCAN+rVV10": -3.69, "optB88-vdW": -3.55, "BEEF-vdW": -2.94}, "energy_per_area_in_rev-vdW-DF2_eV_per_nm²": -14.7, "change_of_work_function_eV": {"rev-vdW-DF2": -1.95, "r²SCAN+rVV10": -2.13, "optB88-vdW": -1.91, "BEEF-vdW": -1.87}, "work_function_of_the_clean_slab_eV": {"rev-vdW-DF2": 4.98, "r²SCAN+rVV10": 5.0, "optB88-vdW": 4.99, "BEEF-vdW": 5.0}, "tilt_of_each_tail_degrees": [17, 11], "thickness_Å": 10.3, "each_molecule's_bonds_to_the_face_Å": ["S–Ta 2.48, S–Ta 2.51, S–Ta 2.53, S–Ta 3.34", "S–Ta 2.44, S–Ta 2.44, S–Ta 2.63, S–Ta 2.86"], "packings_relaxed_with_the_potential": 78, "DFT's_other_packings_above_it_eV_per_molecule": [0.02, 0.03]}, {"molecules_per_nm²": 3.72, "area_per_molecule_Å²": 26.8, "molecules_in_the_cell": 2, "k_points": "4×9", "energy_of_the_equation_per_molecule_eV": {"rev-vdW-DF2": -3.38, "r²SCAN+rVV10": -3.7, "optB88-vdW": -3.54, "BEEF-vdW": -3.01}, "energy_per_area_in_rev-vdW-DF2_eV_per_nm²": -12.6, "change_of_work_function_eV": {"rev-vdW-DF2": -1.7, "r²SCAN+rVV10": -1.87, "optB88-vdW": -1.66, "BEEF-vdW": -1.61}, "work_function_of_the_clean_slab_eV": {"rev-vdW-DF2": 4.98, "r²SCAN+rVV10": 5.0, "optB88-vdW": 4.98, "BEEF-vdW": 5.0}, "tilt_of_each_tail_degrees": [32, 28], "thickness_Å": 9.5, "each_molecule's_bonds_to_the_face_Å": ["S–Ta 2.45, S–Ta 2.47, S–Ta 2.67, S–Ta 3.02", "S–Ta 2.43, S–Ta 2.44, S–Ta 2.76, S–Ta 2.80"], "packings_relaxed_with_the_potential": 78, "DFT's_other_packings_above_it_eV_per_molecule": [0.0], "doubts": ["Some of these results are doubtful; see the notes after them."], "notes_on_the_results": {"doubts": ["Another packing fell 0.55 eV a molecule lower in rev-vdW-DF2, as its S–C bond parted, so this layer may not last."]}}], "between_the_densities": {"molecules_per_nm²_with_the_lowest_energy_per_molecule": {"rev-vdW-DF2": 3.72, "r²SCAN+rVV10": 3.72, "optB88-vdW": 4.35, "BEEF-vdW": 3.72}, "one_density_is_within_0.05_eV_of_the_lowest_in_every_method": true, "energy_of_each_added_molecule_eV": {"from 3.72 to 4.35 per nm²": {"rev-vdW-DF2": -3.3, "r²SCAN+rVV10": -3.6, "optB88-vdW": -3.6, "BEEF-vdW": -2.6}, "from 4.35 to 5.21 per nm²": {"rev-vdW-DF2": -1.8, "r²SCAN+rVV10": -2.3, "optB88-vdW": -2.0, "BEEF-vdW": 0.6}}, "note": "An added molecule's energy is a small difference between two layers, which magnifies their errors several times."}, "structure_of_one_layer": {"molecules_per_nm²": 4.35, "cell_Å": [[-0.0, 8.068, 0.0], [-5.705, 0.0, 0.0], [0.0, 0.0, 36.0]], "atoms_Å": ["Ta -1.90 1.34 1.00 held", "Ta -0.95 2.69 3.33 held", "Ta -0.01 4.01 5.60", "Ta -4.90 5.25 7.91", "Ta -2.85 4.03 1.00 held", "Ta -1.90 5.38 3.33 held", "Ta -0.95 6.72 5.67", "Ta -0.02 -0.11 8.04", "Ta -3.80 6.72 1.00 held", "Ta -2.85 0.00 3.33 held", "Ta -1.90 1.36 5.63", "Ta -0.95 2.72 7.95", "Ta -4.75 1.34 1.00 held", "Ta -3.80 2.69 3.33 held", "Ta -2.86 4.05 5.62", "Ta -1.97 5.37 7.97", "Ta 0.00 4.03 1.00 held", "Ta -4.75 5.38 3.33 held", "Ta -3.80 6.73 5.68", "Ta -2.74 0.15 7.95", "Ta -0.95 6.72 1.00 held", "Ta 0.00 0.00 3.33 held", "Ta -4.75 1.33 5.69", "Ta -3.71 2.78 7.96", "S 0.57 1.72 9.68", "C 0.25 2.15 11.39", "C 1.23 1.91 12.35", "C 1.01 2.28 13.68", "C -0.19 2.88 14.08", "C -1.17 3.12 13.09", "C -0.95 2.76 11.76", "C -0.42 3.27 15.50", "C -1.46 4.14 15.87", "C -1.67 4.50 17.20", "C -0.82 4.01 18.20", "C 0.22 3.14 17.85", "C 0.41 2.77 16.52", "H 2.18 1.45 12.06", "H 1.81 2.10 14.40", "H -2.12 3.58 13.34", "H -1.72 2.97 11.00", "H -2.12 4.56 15.11", "H -2.48 5.17 17.46", "H -0.98 4.29 19.25", "H 0.89 2.74 18.62", "H 1.22 2.07 16.30", "S -3.69 6.61 9.53", "C -3.53 6.61 11.31", "C -4.58 6.15 12.11", "C -4.51 6.34 13.49", "C -3.40 6.96 14.10", "C -2.32 7.32 13.27", "C -2.38 7.16 11.89", "C -3.40 7.29 15.55", "C -2.41 8.12 16.11", "C -2.42 8.45 17.47", "C -3.43 7.98 18.30", "C -4.43 7.16 17.76", "C -4.41 6.81 16.41", "H -5.46 5.69 11.65", "H -5.36 6.01 14.09", "H -1.42 7.77 13.69", "H -1.55 7.49 11.25", "H -1.61 8.53 15.49", "H -1.64 9.10 17.86", "H -3.45 8.24 19.36", "H -5.23 6.77 18.40", "H -5.20 6.15 16.04"]}, "run_times": ["rev-vdW-DF2 relaxation of a molecule in VASP, with the learned potential PET-MAD-S choosing the steps (23 atoms): 359 s on 32 vCPUs (AMD EPYC).", "single points of a molecule in VASP, in rev-vdW-DF2, optB88-vdW, BEEF-vdW (23 atoms): 350 s on 32 vCPUs (AMD EPYC).", "single points of a molecule in VASP, in r²SCAN+rVV10 (23 atoms): 216 s on 32 vCPUs (Intel Xeon).", "rev-vdW-DF2 relaxation of a molecule in VASP, with the learned potential PET-MAD-S choosing the steps (2 atoms): 160 s on 8 vCPUs (AMD EPYC).", "single points of a molecule in VASP, in rev-vdW-DF2, optB88-vdW, BEEF-vdW (2 atoms): 206 s on 8 vCPUs (AMD EPYC).", "single points of a molecule in VASP, in r²SCAN+rVV10 (2 atoms): 183 s on 8 vCPUs (AMD EPYC).", "search over packings with the learned potential PET-MAD-S and D3, 3 runs (64 to 72 atoms): 325 to 459 s each on 32 vCPUs (AMD EPYC).", "rev-vdW-DF2 relaxation in VASP, with the learned potential PET-MAD-S choosing the steps, 9 runs (64 to 72 atoms): 620 to 8,200 s each on 32 vCPUs (AMD EPYC, Intel Xeon).", "rev-vdW-DF2 relaxation in VASP, with the learned potential PET-MAD-S choosing the steps, 8 runs (20 to 28 atoms): 721 to 1,578 s each on 16 vCPUs (AMD EPYC, Intel Xeon).", "single points in VASP, in rev-vdW-DF2, optB88-vdW, BEEF-vdW, 4 runs (64 to 72 atoms): 2,007 to 3,146 s each on 32 vCPUs (AMD EPYC).", "single points in VASP, in r²SCAN+rVV10, 6 runs (20 to 72 atoms): 2,623 to 5,257 s each on 32 vCPUs (AMD EPYC, Intel Xeon).", "single points in VASP, in rev-vdW-DF2, with spin, 3 runs (64 to 72 atoms): 625 to 930 s each on 32 vCPUs (AMD EPYC).", "single points in VASP, in rev-vdW-DF2, optB88-vdW, BEEF-vdW, 4 runs (20 to 28 atoms): 1,838 to 3,820 s each on 16 vCPUs (AMD EPYC, Intel Xeon)."]}